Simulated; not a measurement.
{"material": "Pm-3m RuAl(110) on P-4m2 AlInP₂(112) [zincblende (110)]", "family": "metals on semiconductors and insulators", "design": {"substrate": "AlInP2", "film": "RuAl", "fit": 1}, "method": "One abrupt interface between two stoichiometric slabs in vacuum, at 0 K, with the film strained to the substrate. Indices are on the axes of each space group's standard setting. Each crystal was relaxed beforehand in r²SCAN+rVV10 in VASP. The learned potential PET-MAD ranked its faces and endings, and with D3 chose the arrangement, and but for magnetic metals and some other magnets set the film's thinning and inner displacements and each slab's far face, which DFT holds as they are. r²SCAN+rVV10 in our DFT code (PAW, 480 eV, dipole correction) relaxed up to 6 Å on each side of the interface, and the same atoms of each slab alone, for up to three pairs of endings. The values are those of the pair with the highest work of separation less the cost of its two cuts, which is the potential's less what the bare slabs gain in DFT. Band edges are those of the unstrained bulk crystals in HSE06, plus any spin–orbit shift from r²SCAN in VASP, lined up by the atoms' potentials in each slab's middle, and followed to the interface along any field there.", "check_against_measurements": {"summary": "The barriers were compared with published measurements on 249 pairs, whatever face was measured and with a pair's two barriers related by its measured gap, and were 0.45 eV off for electrons and 0.53 for holes (root mean square), with the largest misses on wide gaps. Their differences between two substrates under one metal beat predicting none, though for electrons only narrowly without the gaps of over 5 eV, but those between two metals on one substrate didn't: they were 0.44 eV off against 0.38, though 70% of those measured at 0.2 eV or more had the right sign. The works were compared with those of 62 pairs, mostly from liquid drops on ceramics or glass and then raised by 28% (the median by which the solid metals' calculated surface energies exceed their liquids' measured surface tensions), and were 0.76 J/m² too high on average, most of all on nitrides, SiC and diamond, and their differences were worse than predicting none (1.04 against 0.54 J/m²). The dipole is unchecked. Where two metals' barriers were calculated to differ by 0.65 eV or more, the measured difference was typically a third of that, so a ranking of metals is the calculation's, and may not hold in real contacts. The 25 electron barriers that were calculated at 0.6 eV or less, with 1.5 eV or more for holes, were 0.5 eV too low on average. About a fifth of the library was added after this comparison: most of its magnets, ordered alloys and semimetals, every crystal of over 24 atoms, and those with Pr, Nd or a noble gas. Eleven electron barriers with those metals, seven of them Cr's, were then 0.77 eV off, or 0.43 without Cr on BN, which was 2.2 eV too low. Three more were stopped unfinished.", "properties": {"electron barrier": {"bar": "missed, with an error in a change of substrate of 0.63 eV, against a bar of 0.40 and 1.31 for predicting no change", "least_change_taken_as_resolved": "0.65 eV"}, "hole barrier": {"bar": "missed, with an error in a change of substrate of 0.80 eV, against a bar of 0.40 and 1.71 for predicting no change", "least_change_taken_as_resolved": "0.8 eV"}}, "failed": {"a barrier's change between two metals on one substrate": "an error of 0.44 eV, against a bar of 0.40 and 0.38 for predicting no change", "work of separation": "an error in a change of 1.04 J/m², against a bar of 0.45 and 0.54 for predicting no change"}}, "known_limit": "Against measurements of liquid metals on crystals with a gap, this method's works of separation did worse than predicting no change. They are those of ideal, clean faces, and can be many times the measured ones, above all on diamond, SiC and nitrides.", "warnings": ["AlInP₂ is a small ordered cell, which stands for a crystal whose mixed atoms are usually disordered. Its gap and band edges may differ from a random one's by a few tenths of an eV.", "Nothing tests how far the two crystals would react in time, or whether this interface could be grown. Other faces, endings or oxygen contents can give very different values."], "substrate": {"formula": "AlInP2", "space_group": "P-4m2", "lattice_lengths_A": [4.0, 4.0, 5.688], "face": "(112)", "cells_in_the_ending": 1, "outer_planes_before_relaxing": "AlInP₂, AlInP₂ at 2.1 Å", "on_the_relaxed_bare_face": "each element's outermost atom lies at a depth of 0.0 Å for P, 0.7 Å for In and 0.8 Å for Al", "hse06_gap_eV": 2.19, "r2scan_rvv10_gap_without_spin_orbit_coupling_eV": 1.84, "spin_orbit_coupling_included": true, "bare_ionisation_energy_eV": 5.84, "bare_electron_affinity_eV": 3.65}, "film": {"formula": "RuAl", "space_group": "Pm-3m", "lattice_lengths_A": [2.979, 2.979, 2.979], "face": "(110)", "cells_in_the_ending": 1, "outer_planes_before_relaxing": "RuAl, RuAl at 2.1 Å", "on_the_relaxed_bare_face": "each element's outermost atom lies at a depth of 0.0 Å for Ru and 0.0 Å for Al", "note": "The lattice lengths are the unstrained crystal's, and the bare levels the strained film's.", "bare_work_function_eV": 4.85}, "fit": "11 cells of RuAl(110) on 3 of AlInP₂(112), with [1-13] along [20-1], in 136.1 Å² and 240 atoms; the film is strained by −0.5% and −0.8% in the plane and +0.6% along its normal", "values": {"electron_barrier_eV": 0.94, "hole_barrier_eV": 1.24, "work_of_separation_J_per_m2": 2.36, "shortest_distance_across_A": 2.28, "interface_dipole_eV": 0.25}, "standard_errors": {}, "definitions": {"electron_barrier_eV": "The substrate's conduction edge less the Fermi level.", "hole_barrier_eV": "The Fermi level less the substrate's valence edge.", "work_of_separation_J_per_m2": "The energy to part the interface into two relaxed slabs, with the film still strained.", "shortest_distance_across_A": "The shortest distance between an atom of the substrate and one of the film.", "interface_dipole_eV": "How far joining raises the film's levels against the substrate's, from where a common vacuum level puts them."}, "search": ["the learned potential PET-MAD, with D3's dispersion, relaxed 32 placings, and has a work of separation of 2.42 J/m² for this one", "AlInP₂ ends, before relaxing and in one cell of its face, in AlInP₂, AlInP₂ at 2.1 Å", "RuAl ends, before relaxing and in one cell of its face, in RuAl, RuAl at 2.1 Å", "AlInP₂'s indices are on its ordered cell's axes, and its (112) is the (110) face of its parent zincblende"], "other_endings": [], "bonding": "shortest distance across 2.28 Å (Ru–P, the film's atom first); contacts within 1.17 times their covalent radii and 0.7 Å of both atoms' shortest: Ru–P 8.1 per nm² at 2.28–2.59 Å, Al–P 3.7 per nm² at 2.41–2.61 Å, Ru–Al 3.7 per nm² at 2.45–2.61 Å, Ru–In 4.4 per nm² at 2.56–3.09 Å, Al–In 2.2 per nm² at 2.64–2.86 Å, Al–Al 2.9 per nm² at 2.66–2.82 Å", "structure": {"cell_A": [[5.656, 8.022, 0.0], [-11.313, 8.022, 0.0], [0.0, 0.0, 43.2]], "symbols": "P In Al P P In Al P P In Al P P In Al P P In Al P P In Al P P In Al P P In Al P P In Al P P In Al P P In Al P P In Al P P In Al P P In Al P P In Al P P In Al P P In Al P P In Al P P In Al P P In Al P P In Al P P In Al P P In Al P P In Al P P In Al P P In Al P P In Al P Ru Al Ru Al Ru Al Ru Al Ru Al Ru Al Ru Al Ru Al Ru Al Ru Al Ru Al Ru Al Ru Al Ru Al Ru Al Ru Al Ru Al Ru Al Ru Al Ru Al Ru Al Ru Al Ru Al Ru Al Ru Al Ru Al Ru Al Ru Al Ru Al Ru Al Ru Al Ru Al Ru Al Ru Al Ru Al Ru Al Ru Al Ru Al Ru Al Ru Al Ru Al Ru Al Ru Al Ru Al Ru Al Ru Al Ru Al Ru Al Ru Al Ru Al Ru Al Ru Al Ru Al Ru Al Ru Al Ru Al Ru Al Ru Al Ru Al Ru Al Ru Al Ru Al Ru Al Ru Al Ru Al Ru Al", "substrate_atoms": 108, "positions_from_the_learned_potential_A": [[-7.13, 5.84, 7.13], [5.26, 7.99, 7.81], [-0.42, 11.93, 7.86], [-1.68, 10.06, 7.29], [-4.26, 11.87, 9.33], [-2.83, 13.96, 9.31], [-2.84, 9.97, 9.36], [-4.23, 8.04, 9.53], [-1.43, 9.88, 11.31], [-5.68, 11.98, 11.45], [-5.67, 15.98, 11.44], [-7.11, 6.05, 11.48], [-9.9, 7.88, 13.33], [-2.83, 9.97, 13.42], [-2.83, 13.98, 13.42], [-4.24, 12.07, 13.51], [-7.07, 5.88, 15.34], [-5.66, 16.0, 15.43], [-5.66, 11.99, 15.43], [-1.41, 10.07, 15.52], [-4.24, 11.91, 17.34], [-2.83, 14.0, 17.43], [-2.83, 9.99, 17.43], [-4.24, 8.08, 17.52], [-1.37, 9.91, 19.37], [-5.72, 11.95, 19.38], [-5.67, 16.01, 19.41], [-7.16, 6.07, 19.63], [-10.15, 7.84, 21.46], [-2.82, 9.96, 21.44], [-2.98, 13.97, 21.55], [-4.31, 12.0, 21.44], [-7.44, 5.89, 23.65], [-5.27, 7.42, 23.41], [-5.52, 11.53, 23.42], [-2.05, 10.64, 23.79], [-7.13, 13.87, 7.13], [-0.39, 7.99, 7.81], [-6.08, 11.93, 7.86], [-7.33, 10.06, 7.29], [1.39, 3.85, 9.33], [2.83, 5.94, 9.31], [-8.5, 9.97, 9.36], [-9.89, 8.04, 9.53], [-7.09, 9.88, 11.31], [-0.03, 3.96, 11.45], [-0.02, 7.96, 11.44], [4.2, 6.05, 11.48], [1.41, 7.88, 13.33], [-8.48, 9.97, 13.42], [2.83, 5.96, 13.42], [1.41, 4.05, 13.51], [-7.07, 13.9, 15.34], [-0.0, 7.98, 15.43], [0.0, 3.97, 15.43], [-7.07, 10.07, 15.52], [1.41, 3.89, 17.34], [2.83, 5.98, 17.43], [-8.48, 9.99, 17.43], [-9.9, 8.08, 17.52], [-7.11, 9.84, 19.37], [-0.07, 4.02, 19.34], [0.06, 8.01, 19.45], [4.27, 6.08, 19.5], [1.61, 7.98, 21.28], [-8.64, 9.9, 21.39], [2.93, 5.95, 21.44], [1.51, 4.13, 21.26], [-7.32, 13.28, 23.54], [5.03, 7.98, 23.33], [0.89, 4.13, 23.47], [-7.68, 10.15, 23.71], [-1.48, 5.84, 7.13], [-6.05, 7.99, 7.81], [-0.42, 3.91, 7.86], [-1.68, 2.04, 7.29], [-4.26, 3.85, 9.33], [-2.83, 5.94, 9.31], [2.82, 9.97, 9.36], [1.42, 8.04, 9.53], [-1.43, 1.86, 11.31], [-0.03, 11.98, 11.45], [-5.67, 7.96, 11.44], [-1.46, 6.05, 11.48], [-4.24, 7.88, 13.33], [2.83, 9.97, 13.42], [-2.83, 5.96, 13.42], [-4.24, 4.05, 13.51], [-1.41, 5.88, 15.34], [-5.66, 7.98, 15.43], [0.0, 11.99, 15.43], [-1.41, 2.05, 15.52], [-4.24, 3.89, 17.34], [-2.83, 5.98, 17.43], [2.83, 9.99, 17.43], [1.41, 8.08, 17.52], [-1.4, 1.9, 19.32], [-5.65, 4.02, 19.45], [-5.7, 7.94, 19.4], [-1.4, 6.13, 19.57], [-4.2, 7.85, 21.23], [-2.67, 2.15, 21.5], [-2.69, 6.04, 21.58], [-4.21, 4.16, 21.53], [-1.18, 6.11, 23.51], [0.31, 8.58, 23.3], [-5.58, 3.96, 23.47], [-1.11, 2.75, 23.54], [1.1, 4.17, 36.07], [-8.41, 10.37, 36.04], [-8.15, 11.82, 33.95], [0.85, 2.71, 33.98], [1.1, 4.17, 31.87], [-8.41, 10.36, 31.86], [-8.16, 11.83, 29.73], [0.84, 2.73, 29.77], [1.08, 4.17, 27.61], [-8.41, 10.4, 27.61], [-8.38, 11.9, 25.13], [0.8, 2.63, 25.68], [-3.01, 4.9, 36.07], [-1.21, 3.07, 36.04], [-0.95, 4.53, 33.95], [-3.27, 3.44, 33.98], [-3.01, 4.9, 31.87], [-1.21, 3.07, 31.86], [-0.97, 4.53, 29.74], [-3.27, 3.43, 29.74], [-3.02, 4.88, 27.59], [-1.24, 3.06, 27.6], [-1.02, 4.46, 25.19], [-3.35, 3.42, 25.51], [-6.61, 8.54, 36.07], [-4.81, 6.72, 36.04], [-4.55, 8.18, 33.95], [-6.87, 7.08, 33.98], [-6.61, 8.54, 31.87], [-4.81, 6.72, 31.86], [-4.55, 8.18, 29.77], [-6.87, 7.09, 29.78], [-6.61, 8.6, 27.72], [-4.82, 6.7, 27.71], [-4.52, 8.16, 25.73], [-6.86, 7.21, 25.73], [0.59, 1.25, 36.07], [-8.92, 7.45, 36.04], [-8.67, 8.91, 33.95], [-10.98, 7.81, 33.98], [0.59, 1.25, 31.87], [-8.93, 7.45, 31.86], [-8.67, 8.92, 29.76], [-10.99, 7.8, 29.79], [0.59, 1.25, 27.71], [-8.91, 7.45, 27.68], [-8.61, 9.01, 25.5], [-10.85, 7.81, 25.77], [2.13, 10.0, 36.07], [3.93, 8.18, 36.04], [-1.47, 1.61, 33.95], [1.87, 8.54, 33.98], [2.13, 10.0, 31.87], [3.93, 8.18, 31.86], [-1.47, 1.62, 29.76], [1.88, 8.55, 29.76], [2.12, 9.99, 27.6], [3.93, 8.16, 27.69], [-1.45, 1.55, 25.44], [1.89, 8.5, 25.64], [-7.12, 5.63, 36.07], [-5.32, 3.8, 36.04], [-5.07, 5.26, 33.95], [-1.73, 12.19, 33.98], [-7.12, 5.62, 31.87], [-5.33, 3.8, 31.86], [-5.07, 5.25, 29.76], [-1.72, 12.19, 29.77], [-7.12, 5.63, 27.68], [-5.32, 3.79, 27.59], [-5.13, 5.32, 25.44], [-1.72, 12.21, 25.69], [-5.58, 14.38, 36.07], [-3.78, 12.55, 36.04], [-3.53, 14.01, 33.95], [-5.84, 12.92, 33.98], [-5.58, 14.38, 31.87], [-3.78, 12.55, 31.86], [-3.53, 14.01, 29.75], [-5.84, 12.91, 29.77], [-5.57, 14.36, 27.68], [-3.77, 12.54, 27.6], [-3.39, 14.08, 25.44], [-5.72, 12.97, 25.63], [1.62, 7.08, 36.07], [3.42, 5.26, 36.04], [3.67, 6.72, 33.95], [1.36, 5.62, 33.98], [1.62, 7.08, 31.87], [3.42, 5.26, 31.86], [3.67, 6.71, 29.75], [1.35, 5.61, 29.76], [1.62, 7.08, 27.66], [3.41, 5.26, 27.58], [3.75, 6.7, 25.37], [1.34, 5.71, 25.64], [-1.98, 10.73, 36.07], [-0.18, 8.91, 36.04], [0.07, 10.36, 33.95], [-2.24, 9.27, 33.98], [-1.98, 10.73, 31.87], [-0.18, 8.91, 31.86], [0.08, 10.36, 29.74], [-2.23, 9.27, 29.77], [-1.95, 10.72, 27.66], [-0.18, 8.9, 27.62], [0.0, 10.31, 25.3], [-2.26, 9.17, 25.67], [-6.1, 11.46, 36.07], [-4.3, 9.64, 36.04], [-4.04, 11.09, 33.95], [-6.35, 10.0, 33.98], [-6.1, 11.46, 31.87], [-4.3, 9.64, 31.86], [-4.03, 11.11, 29.75], [-6.35, 10.03, 29.78], [-6.11, 11.48, 27.6], [-4.26, 9.7, 27.69], [-3.97, 11.1, 25.37], [-6.21, 9.98, 25.61], [-2.5, 7.81, 36.07], [-0.7, 5.99, 36.04], [-0.44, 7.45, 33.95], [-2.75, 6.35, 33.98], [-2.5, 7.81, 31.87], [-0.7, 5.99, 31.86], [-0.43, 7.44, 29.76], [-2.76, 6.33, 29.76], [-2.48, 7.78, 27.69], [-0.71, 5.96, 27.62], [-0.51, 7.33, 25.44], [-2.83, 6.31, 25.52]], "relaxed_positions_A": [[-7.13, 5.84, 7.13], [5.26, 7.99, 7.81], [-0.42, 11.93, 7.86], [-1.68, 10.06, 7.29], [-4.26, 11.87, 9.33], [-2.83, 13.96, 9.31], [-2.84, 9.97, 9.36], [-4.23, 8.04, 9.53], [-1.43, 9.88, 11.31], [-5.68, 11.98, 11.45], [-5.67, 15.98, 11.44], [-7.11, 6.05, 11.48], [-9.9, 7.88, 13.33], [-2.83, 9.97, 13.42], [-2.83, 13.98, 13.42], [-4.24, 12.07, 13.51], [-7.07, 5.88, 15.34], [-5.66, 16.0, 15.43], [-5.66, 11.99, 15.43], [-1.41, 10.07, 15.52], [-4.24, 11.91, 17.34], [-2.83, 14.0, 17.43], [-2.83, 9.99, 17.43], [-4.24, 8.08, 17.52], [-1.36, 9.91, 19.35], [-5.7, 11.97, 19.4], [-5.67, 16.01, 19.41], [-7.15, 6.08, 19.61], [-10.13, 7.84, 21.45], [-2.78, 9.96, 21.44], [-2.96, 13.96, 21.56], [-4.26, 11.99, 21.43], [-7.39, 5.92, 23.64], [-5.38, 7.61, 23.41], [-5.5, 11.55, 23.4], [-2.07, 10.64, 23.81], [-7.13, 13.87, 7.13], [-0.39, 7.99, 7.81], [-6.08, 11.93, 7.86], [-7.33, 10.06, 7.29], [1.39, 3.85, 9.33], [2.83, 5.94, 9.31], [-8.5, 9.97, 9.36], [-9.89, 8.04, 9.53], [-7.09, 9.88, 11.31], [-0.03, 3.96, 11.45], [-0.02, 7.96, 11.44], [4.2, 6.05, 11.48], [1.41, 7.88, 13.33], [-8.48, 9.97, 13.42], [2.83, 5.96, 13.42], [1.41, 4.05, 13.51], [-7.07, 13.9, 15.34], [0.0, 7.98, 15.43], [0.0, 3.97, 15.43], [-7.07, 10.07, 15.52], [1.41, 3.89, 17.34], [2.83, 5.98, 17.43], [-8.48, 9.99, 17.43], [-9.9, 8.08, 17.52], [-7.1, 9.85, 19.36], [-0.07, 4.02, 19.35], [0.06, 8.01, 19.45], [4.26, 6.08, 19.51], [1.58, 7.99, 21.31], [-8.61, 9.89, 21.39], [2.93, 5.95, 21.46], [1.52, 4.11, 21.26], [-7.31, 13.26, 23.53], [5.17, 7.98, 23.38], [0.89, 4.1, 23.47], [-7.69, 10.15, 23.71], [-1.48, 5.84, 7.13], [-6.05, 7.99, 7.81], [-0.42, 3.91, 7.86], [-1.68, 2.04, 7.29], [-4.26, 3.85, 9.33], [-2.83, 5.94, 9.31], [2.82, 9.97, 9.36], [1.42, 8.04, 9.53], [-1.43, 1.86, 11.31], [-0.03, 11.98, 11.45], [-5.67, 7.96, 11.44], [-1.46, 6.05, 11.48], [-4.24, 7.88, 13.33], [2.83, 9.97, 13.42], [-2.83, 5.96, 13.42], [-4.24, 4.05, 13.51], [-1.41, 5.88, 15.34], [-5.66, 7.98, 15.43], [0.0, 11.99, 15.43], [-1.41, 2.05, 15.52], [-4.24, 3.89, 17.34], [-2.83, 5.98, 17.43], [2.83, 9.99, 17.43], [1.41, 8.08, 17.52], [-1.41, 1.9, 19.33], [-5.66, 4.03, 19.45], [-5.68, 7.94, 19.42], [-1.41, 6.13, 19.57], [-4.18, 7.86, 21.26], [-2.71, 2.17, 21.49], [-2.7, 6.03, 21.6], [-4.24, 4.18, 21.55], [-1.16, 6.08, 23.54], [0.25, 8.6, 23.31], [-5.6, 3.98, 23.5], [-1.17, 2.75, 23.52], [1.1, 4.17, 36.11], [-8.41, 10.37, 36.08], [-8.15, 11.82, 34.0], [0.84, 2.71, 34.03], [1.1, 4.17, 31.91], [-8.41, 10.36, 31.9], [-8.16, 11.84, 29.76], [0.84, 2.74, 29.81], [1.08, 4.17, 27.65], [-8.42, 10.42, 27.63], [-8.42, 11.9, 25.13], [0.79, 2.63, 25.75], [-3.01, 4.9, 36.11], [-1.21, 3.07, 36.08], [-0.96, 4.53, 34.0], [-3.27, 3.44, 34.03], [-3.01, 4.89, 31.91], [-1.21, 3.07, 31.9], [-0.98, 4.53, 29.77], [-3.27, 3.43, 29.76], [-3.02, 4.88, 27.6], [-1.24, 3.06, 27.63], [-1.02, 4.44, 25.2], [-3.37, 3.42, 25.52], [-6.61, 8.54, 36.11], [-4.81, 6.72, 36.08], [-4.56, 8.18, 34.0], [-6.87, 7.08, 34.03], [-6.61, 8.54, 31.91], [-4.81, 6.72, 31.9], [-4.56, 8.19, 29.81], [-6.87, 7.08, 29.81], [-6.61, 8.61, 27.77], [-4.82, 6.69, 27.77], [-4.54, 8.14, 25.77], [-6.89, 7.23, 25.77], [0.59, 1.25, 36.11], [-8.93, 7.45, 36.08], [-8.67, 8.91, 34.0], [-10.98, 7.81, 34.03], [0.59, 1.25, 31.91], [-8.93, 7.45, 31.9], [-8.66, 8.92, 29.79], [-10.99, 7.8, 29.82], [0.58, 1.25, 27.77], [-8.91, 7.45, 27.7], [-8.64, 9.02, 25.54], [-10.86, 7.8, 25.84], [2.13, 10.0, 36.11], [3.93, 8.18, 36.08], [-1.47, 1.61, 34.0], [1.87, 8.54, 34.03], [2.13, 10.0, 31.91], [3.93, 8.18, 31.9], [-1.48, 1.62, 29.79], [1.88, 8.54, 29.78], [2.13, 10.0, 27.62], [3.93, 8.15, 27.69], [-1.46, 1.55, 25.44], [1.88, 8.5, 25.67], [-7.13, 5.63, 36.11], [-5.33, 3.8, 36.08], [-5.07, 5.26, 34.0], [-1.73, 12.19, 34.03], [-7.13, 5.62, 31.91], [-5.33, 3.8, 31.9], [-5.07, 5.23, 29.8], [-1.72, 12.18, 29.79], [-7.12, 5.63, 27.71], [-5.32, 3.79, 27.61], [-5.14, 5.34, 25.48], [-1.74, 12.22, 25.72], [-5.58, 14.38, 36.11], [-3.78, 12.55, 36.08], [-3.53, 14.01, 34.0], [-5.84, 12.92, 34.03], [-5.58, 14.37, 31.91], [-3.78, 12.55, 31.9], [-3.52, 14.0, 29.79], [-5.84, 12.9, 29.8], [-5.57, 14.34, 27.71], [-3.76, 12.54, 27.62], [-3.39, 14.09, 25.45], [-5.73, 12.94, 25.66], [1.62, 7.08, 36.11], [3.42, 5.26, 36.08], [3.67, 6.72, 34.0], [1.36, 5.62, 34.03], [1.62, 7.08, 31.91], [3.41, 5.26, 31.9], [3.67, 6.7, 29.78], [1.34, 5.62, 29.79], [1.62, 7.08, 27.69], [3.41, 5.25, 27.58], [3.75, 6.7, 25.37], [1.33, 5.7, 25.68], [-1.98, 10.73, 36.11], [-0.18, 8.91, 36.08], [0.07, 10.36, 34.0], [-2.24, 9.27, 34.03], [-1.98, 10.73, 31.91], [-0.19, 8.9, 31.9], [0.08, 10.35, 29.77], [-2.24, 9.28, 29.8], [-1.95, 10.71, 27.67], [-0.17, 8.89, 27.63], [-0.0, 10.31, 25.34], [-2.27, 9.14, 25.69], [-6.1, 11.46, 36.11], [-4.3, 9.64, 36.08], [-4.04, 11.09, 34.0], [-6.35, 10.0, 34.03], [-6.1, 11.46, 31.91], [-4.3, 9.63, 31.9], [-4.03, 11.11, 29.8], [-6.35, 10.04, 29.82], [-6.09, 11.47, 27.64], [-4.26, 9.69, 27.73], [-3.97, 11.07, 25.38], [-6.23, 9.98, 25.63], [-2.5, 7.81, 36.11], [-0.7, 5.99, 36.08], [-0.44, 7.45, 34.0], [-2.76, 6.35, 34.03], [-2.5, 7.81, 31.91], [-0.7, 5.99, 31.9], [-0.45, 7.44, 29.78], [-2.77, 6.33, 29.79], [-2.48, 7.77, 27.72], [-0.71, 5.95, 27.65], [-0.5, 7.32, 25.46], [-2.82, 6.31, 25.53]], "largest_force_eV_per_A": 0.03}, "run_times": ["structure search with the learned potential PET-MAD and D3 (240 atoms): 369 s on 16 vCPUs (Intel Xeon).", "r²SCAN+rVV10 potentials and edges of a bulk crystal in our DFT code (4 atoms): 5 s on 16 vCPUs (AMD EPYC).", "HSE06 band edges of a bulk crystal in our DFT code (4 atoms): 7 s on 16 vCPUs (AMD EPYC).", "r²SCAN+rVV10 relaxation of a slab in our DFT code, 3 runs (108 to 240 atoms): 60 to 920 s each on 16 vCPUs (AMD EPYC, Intel Xeon).", "r²SCAN+rVV10 single point of a slab in our DFT code, 3 runs (108 to 240 atoms): 104 to 637 s each on 16 vCPUs (Intel Xeon)."]}